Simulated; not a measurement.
{"formula": "Zr5TiIr6", "space_group": "C2/m", "property": "orbital make-up of the electronic states", "method": {"name": "r²SCAN, with Löwdin's projections of the states", "program": "our DFT code", "known_error": "In our tests on 61 crystals, our DFT code and VASP agreed within 0.05 eV on a centre and 1 point on a share nine times in ten, but another choice of orbitals often changes a share by 10 to 60% of itself, and typically moves a centre by 0.1 eV, or by 0.3 for an early metal's d and 0.7 for a metal's p."}, "notes": ["Our DFT code projects the states on free atoms' orbitals, made orthogonal by Löwdin's method, and our own script averages over energy, so counts and shares are approximate.", "A shell's centre is the mean energy of the middle 80% of its filled states, over all its element's atoms, and its marks are the means around their 10% and 90% points. Its count includes its share of the bonds, so a formally empty shell has one too.", "Energies are from the Fermi level, and states are counted down to −12 eV, or −17 for Zr 4d and Ti 3d. A shell may have gaps between its marks, so its centre is a mean and needn't be a level. Weight in a distant band can pull a mark far out, and the centre too.", "Densities of states are of both spins, and are converged to about 5%, except beside narrow peaks and in dips. Those at the Fermi level are averaged over about 0.1 eV, so beside a steep edge they take in its tail.", "The rest of the states lies in shells that aren't named, such as most elements' outer s, or in no orbital, as between the atoms. Most metals' empty p shells aren't projected on, so their neighbours' counts and shares take in part of that weight.", "These states are calculated without spin–orbit coupling, which would split Ir 5d."], "values": {"filled_shells": {"Zr 4d": {"electrons_per_atom": 3.0, "centre_eV": -2.88, "lower_mark_eV": -5.1, "upper_mark_eV": -0.5}, "Ti 3d": {"electrons_per_atom": 2.8, "centre_eV": -2.98, "lower_mark_eV": -5.1, "upper_mark_eV": -0.5}, "Ir 5d": {"electrons_per_atom": 8.0, "centre_eV": -3.18, "lower_mark_eV": -4.8, "upper_mark_eV": -1.5}}, "states_at_the_fermi_level_per_eV_per_atom": 0.34, "mean_states_per_eV_per_atom_in_ranges_from_the_fermi_level": {"−1.5 to 0 eV": 0.6, "−0.3 to 0 eV": 0.43, "0 to 0.3 eV": 0.35, "0 to 1.5 eV": 0.68}, "shares_at_the_fermi_level_percent": {"Zr 4d": 40, "Ir 5d": 25, "Ti 3d": 8, "the rest": 26}, "states_at_the_fermi_level_per_eV_per_atom_of_its_element": {"Zr 4d": 0.32, "Ti 3d": 0.34, "Ir 5d": 0.17}}, "structure": {"cell": {"a": 15.381, "b": 4.389, "c": 6.446, "beta": 102.08}, "sites": [["Zr", "2a", 0, 0, 0], ["Zr", "4i", 0.3261, 0, 0.4133], ["Zr", "4i", 0.3245, 0, 0.912], ["Ti", "2c", 0, 0, 0.5], ["Ir", "4i", 0.1413, 0, 0.3257], ["Ir", "4i", 0.1418, 0, 0.8159], ["Ir", "4i", 0.4998, 0, 0.2645]], "relaxed_in": "r²SCAN", "starting_structure": "a guess, made by putting other elements into another crystal's structure, and relaxing or resizing it with learned potentials"}, "ground_state": {"method": "r²SCAN", "program": "our DFT code", "energy_above_hull_meV_per_atom": 4, "magnetic_order": "none"}, "notes_on_the_results": {"notes": ["Within 1.5 eV of the Fermi level the density of states, per eV and atom and averaged over about 0.1 eV, is highest (1.12) at +1.30 eV. Within 1.5 eV of the Fermi level it is lowest (0.34) at −0.05 eV."]}, "run_times": {"this_property": ["Our DFT code, r²SCAN single point with density of states (12 atoms, 486 k-points, 2,816-point k-mesh for the density of states): 99 s on 16 vCPUs (AMD EPYC)."]}}